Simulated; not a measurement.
{"formula": "Cs4AgSb2Cl12", "space_group": "R-3m", "property": "orbital make-up of the electronic states", "method": {"name": "r²SCAN+rVV10, with Löwdin's projections of the states", "program": "our DFT code", "known_error": "In our tests on 61 crystals, our DFT code and VASP agreed within 0.05 eV on a centre and 1 point on a share nine times in ten, but another choice of orbitals often changes a share by 10 to 60% of itself, and typically moves a centre by 0.1 eV, or by 0.3 for an early metal's d and 0.7 for a metal's p."}, "notes": ["Our DFT code projects the states on free atoms' orbitals, made orthogonal by Löwdin's method, and our own script averages over energy, so counts and shares are approximate.", "A shell's centre is the mean energy of the middle 80% of its filled states, over all its element's atoms, and its marks are the means around their 10% and 90% points. Its count includes its share of the bonds, so a formally empty shell has one too.", "Energies are from the Fermi level, and states are counted down to −12 eV, or −17 for Cs 5p, Sb 5s, Sb 5p and Cl 3p. A shell may have gaps between its marks, so its centre is a mean and needn't be a level. Weight in a distant band can pull a mark far out, and the centre too.", "Densities of states are of both spins, and are converged to about 5%, except beside narrow peaks and in dips. Those at the Fermi level are averaged over about 0.1 eV, so beside a steep edge they take in its tail.", "The empty d shell of Cs isn't projected on, though those of Ca, Sr and Ba are. So the other atoms' figures take in part of that weight, and can read up to about a fifth higher than they would beside one of those three.", "The rest of the states lies in shells that aren't named, such as most elements' outer s, or in no orbital, as between the atoms. Most metals' empty p shells aren't projected on, so their neighbours' counts and shares take in part of that weight.", "These states are calculated without spin–orbit coupling, which would split Cs 5p and Sb 5p."], "caution": "The crystal's structure or ground state is in some doubt; see the notes after the results.", "values": {"filled_shells": {"Cs 5p": {"electrons_per_atom": 6.0, "centre_eV": -7.69, "lower_mark_eV": -7.8, "upper_mark_eV": -7.5}, "Ag 4d": {"electrons_per_atom": 9.7, "centre_eV": -3.25, "lower_mark_eV": -4.8, "upper_mark_eV": -1.7}, "Sb 5s": {"electrons_per_atom": 1.8, "centre_eV": -8.2, "lower_mark_eV": -14.1, "upper_mark_eV": -0.7}, "Sb 5p": {"electrons_per_atom": 2.0, "centre_eV": null, "lower_mark_eV": null, "upper_mark_eV": -3.3}, "Cl 3p": {"electrons_per_atom": 5.5, "centre_eV": -3.07, "lower_mark_eV": -5.1, "upper_mark_eV": -2.1}}, "states_at_the_fermi_level_per_eV_per_atom": 0.24, "mean_states_per_eV_per_atom_in_ranges_from_the_fermi_level": {"−1.5 to 0 eV": 0.15, "−0.3 to 0 eV": 0.14, "0 to 0.3 eV": 0.17, "0 to 1.5 eV": 0.033}, "shares_at_the_fermi_level_percent": {"Cl 3p": 63, "Sb 5s": 20, "Ag 4d": 14, "Sb 5p": 1, "the rest": 2}, "states_at_the_fermi_level_per_eV_per_atom_of_its_element": {"Ag 4d": 0.62, "Sb 5s": 0.46, "Sb 5p": 0.018, "Cl 3p": 0.24}}, "structure": {"cell": {"a": 7.41, "c": 36.246}, "sites": [["Cs", "6c", 0, 0, 0.1249], ["Cs", "6c", 0, 0, 0.3752], ["Ag", "3a", 0, 0, 0], ["Sb", "6c", 0, 0, 0.2473], ["Cl", "18h", 0.1617, 0.8383, 0.2083], ["Cl", "18h", 0.1647, 0.8353, 0.958]], "relaxed_in": "r²SCAN+rVV10", "starting_structure": "a guess, made by putting other elements into another crystal's structure, and relaxing or resizing it with learned potentials"}, "ground_state": {"method": "r²SCAN+rVV10", "program": "our DFT code", "energy_above_hull_meV_per_atom": 0, "magnetic_order": "none"}, "notes_on_the_results": {"notes": ["Part of Sb 5p lies far down, among the s bands, which pull its lower mark down to −15.5 eV, and can pull its centre too, which comes out at −6.61 eV, so neither is given as a value.", "Within 1.5 eV of the Fermi level the density of states, per eV and atom and averaged over about 0.1 eV, is highest (0.34) at −1.40 eV. It stays above half of that from −1.58 to −1.27 eV, which reaches beyond those 1.5 eV. Within 1.5 eV of the Fermi level it is lowest (0.000) at +1.35 eV.", "The remaining notes are on the crystal's structure and ground state.", "The ground state's Fermi level lies about 0.2 eV below a gap of about 2.4 eV, with 1 hole between them for every 19 atoms.", "In our runs, under 1% of the halogen-rich crystals that began from a measured structure were metals without moments. So the real crystal may distort, split its valences or take moments, and have a gap, though HSE06 seldom opened one in such a metal's own structure."]}, "run_times": {"this_property": ["Our DFT code, r²SCAN+rVV10 single point with density of states (19 atoms, 6×6×6 k-mesh, 11×11×11 k-mesh for the density of states): 77 s on 16 vCPUs (AMD EPYC)."]}}